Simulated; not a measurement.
{"series": "Selective deposition: HfI₄ [hafnium tetraiodide] on a layer of aniline on each surface", "what_changes": "the surface", "about": "These values are gathered from the members' own records, and the series may have further members that aren't given here. A pair of members is compared in the methods that have both. The methods disagree on it if two put it in opposite orders, each by more than any stated margin, and it's otherwise too close to tell if one is within that margin. Signs are counted likewise. A percentage is null where the mean size is within the margin. Agreement between methods doesn't show that they're right.", "quantities": [{"quantity": "the whole precursor's adsorption energy on the full layer, in eV", "methods_and_checks": ["Plane-wave PAW DFT on slabs in the DFT code. Learned potentials proposed the structures, r²SCAN+rVV10 converged them, and any other method is a single point on those. Energies have no zero-point terms. Each member has the fastest of its searched reactions, by transition-state theory at 250 °C and 10 Pa, so the sort can change along the series. A product can fall back until its by-product leaves, or until a further step uses it up, which is assumed to take a second. An H atom that splits off an arriving molecule on a metal is assumed not to return. The layer is one packing in a small periodic cell, on an ideal slab, and a missing molecule repeats in every cell. A real layer has a range of gaps, and boundaries and dirt, and can spread aside to make room. A co-reactant can also change it, as by hydrolysing a silane's remaining ligands. So these numbers don't say whether a real film grows. No barrier in a layer has been checked against a measurement. Forty cases on layers were searched again, from another seed and with twice the effort. In r²SCAN+rVV10, 76 bound states moved by 0.06 eV on average (5% of the binding), and three were lower by 0.2 to 0.9 eV. 126 reactions' tops moved by 0.15 eV (13% of their mean distance from the gas's level): 12 were lower by 0.2 to 1.3 eV, and 14 higher by 0.2 to 1.0. So the fastest rate at 250 °C moved over a hundredfold on 17 of 75 faces. Both searches share their potentials and their rules for sites, and can miss the same path. These are calculated steps on ideal slabs, and no forecast of whether or where a film grows, even where the methods agree. A rule that we built on such steps called 22 of 50 published cases of selective deposition rightly (44%), where always saying “no selectivity” gets 25."], "members": [{"member": "amorphous HfO₂ with 6.7 OH per nm²", "r²SCAN+rVV10": -0.58, "rev-vdW-DF2": -0.49, "optB88-vdW": -0.73, "HSE06-D3(BJ)": -0.84, "ωB97M-V": -0.72}, {"member": "bare Cu(111)", "r²SCAN+rVV10": -0.41, "rev-vdW-DF2": -0.4, "optB88-vdW": -0.58}, {"member": "bare Ru(0001)", "r²SCAN+rVV10": -1.99, "rev-vdW-DF2": -1.67, "optB88-vdW": -1.8}, {"member": "bare W(110)", "r²SCAN+rVV10": -1.05, "rev-vdW-DF2": -0.75, "optB88-vdW": -1.04}], "agreement": {"margin": 0.1, "all methods": {"on_each_member's_sign": {"agree": 4, "disagree": 0}, "on_each_pair's_order": {"agree": 5, "disagree": 0, "too_close_to_tell": 1}}, "rev-vdW-DF2 against r²SCAN+rVV10": {"on_each_member's_sign": {"agree": 4, "disagree": 0}, "on_each_pair's_order": {"agree": 5, "disagree": 0, "too_close_to_tell": 1}, "mean_difference": 0.18, "mean_absolute_difference_as_percent_of_the_mean_size": 17.9, "mean_absolute_difference_in_changes_between_members_as_percent_of_their_mean_size": 21.9}, "optB88-vdW against r²SCAN+rVV10": {"on_each_member's_sign": {"agree": 4, "disagree": 0}, "on_each_pair's_order": {"agree": 6, "disagree": 0}, "mean_difference": -0.03, "mean_absolute_difference_as_percent_of_the_mean_size": 12.9, "mean_absolute_difference_in_changes_between_members_as_percent_of_their_mean_size": 23.8}}}, {"quantity": "the energy of the fastest reaction's top on the full layer, from the reactants, in eV"}, {"quantity": "the whole precursor's adsorption energy on the layer with one molecule missing, in eV", "methods_and_checks": ["Plane-wave PAW DFT on slabs in the DFT code. Learned potentials proposed the structures, r²SCAN+rVV10 converged them, and any other method is a single point on those. Energies have no zero-point terms. Each member has the fastest of its searched reactions, by transition-state theory at 250 °C and 10 Pa, so the sort can change along the series. A product can fall back until its by-product leaves, or until a further step uses it up, which is assumed to take a second. An H atom that splits off an arriving molecule on a metal is assumed not to return. The layer is one packing in a small periodic cell, on an ideal slab, and a missing molecule repeats in every cell. A real layer has a range of gaps, and boundaries and dirt, and can spread aside to make room. A co-reactant can also change it, as by hydrolysing a silane's remaining ligands. So these numbers don't say whether a real film grows. No barrier in a layer has been checked against a measurement. Forty cases on layers were searched again, from another seed and with twice the effort. In r²SCAN+rVV10, 76 bound states moved by 0.06 eV on average (5% of the binding), and three were lower by 0.2 to 0.9 eV. 126 reactions' tops moved by 0.15 eV (13% of their mean distance from the gas's level): 12 were lower by 0.2 to 1.3 eV, and 14 higher by 0.2 to 1.0. So the fastest rate at 250 °C moved over a hundredfold on 17 of 75 faces. Both searches share their potentials and their rules for sites, and can miss the same path. These are calculated steps on ideal slabs, and no forecast of whether or where a film grows, even where the methods agree. A rule that we built on such steps called 22 of 50 published cases of selective deposition rightly (44%), where always saying “no selectivity” gets 25."], "members": [{"member": "amorphous HfO₂ with 6.7 OH per nm²", "r²SCAN+rVV10": -0.69, "rev-vdW-DF2": -0.55, "optB88-vdW": -0.87, "HSE06-D3(BJ)": -1.1, "ωB97M-V": -0.91}, {"member": "bare Cu(111)", "r²SCAN+rVV10": -0.43, "rev-vdW-DF2": -0.4, "optB88-vdW": -0.61}, {"member": "bare Ru(0001)", "r²SCAN+rVV10": -5.26, "rev-vdW-DF2": -4.62, "optB88-vdW": -4.43}, {"member": "bare W(110)", "r²SCAN+rVV10": -2.75, "rev-vdW-DF2": -2.34, "optB88-vdW": -2.25}], "agreement": {"margin": 0.1, "all methods": {"on_each_member's_sign": {"agree": 4, "disagree": 0}, "on_each_pair's_order": {"agree": 6, "disagree": 0}}, "rev-vdW-DF2 against r²SCAN+rVV10": {"on_each_member's_sign": {"agree": 4, "disagree": 0}, "on_each_pair's_order": {"agree": 6, "disagree": 0}, "mean_difference": 0.305, "mean_absolute_difference_as_percent_of_the_mean_size": 13.4, "mean_absolute_difference_in_changes_between_members_as_percent_of_their_mean_size": 12.7}, "optB88-vdW against r²SCAN+rVV10": {"on_each_member's_sign": {"agree": 4, "disagree": 0}, "on_each_pair's_order": {"agree": 6, "disagree": 0}, "mean_difference": 0.242, "mean_absolute_difference_as_percent_of_the_mean_size": 18.5, "mean_absolute_difference_in_changes_between_members_as_percent_of_their_mean_size": 22.4}}}, {"quantity": "the energy of the fastest reaction's top on the layer with one molecule missing, from the reactants, in eV"}]}